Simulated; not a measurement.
{"formula": "Fr4BiBr", "space_group": "C2/c", "property": "relaxed structure and formation energy", "method": {"name": "r²SCAN+rVV10", "program": "our DFT code", "known_error": "On compounds with a large volume per atom in our tests, it missed measured formation enthalpies by 0.06 eV per atom and volumes by 1.7% on average."}, "notes": ["The values with spin–orbit coupling rest on a further run, with no atom moved. All the others leave it out. In our tests on six compounds, our DFT code and VASP differed by 0.01 eV per atom on average in the coupling's effect on the formation energy.", "The hull is built from a list of measured and predicted phases of these elements, in the same method. Most of those were relaxed by a learned potential and then loosely by DFT, which in a few left the potential's cell as it was.", "A label such as Fr1 counts that element's sites, in the structure's order.", "Our list of phases has no other structure of this formula, so none was compared.", "Nearly all the compounds of Fr from which the hull is built are copies of like elements' compounds, so a missing competing phase is likelier than usual.", "Francium has no stable isotope, so this crystal is radioactive."], "caution": "Some of these results are doubtful; see the notes after them.", "structure": {"cell": {"a": 11.153, "b": 16.873, "c": 7.788, "beta": 115.61}, "sites": [["Fr", "8f", 0.12, 0.1744, 0.086], ["Fr", "8f", 0.1984, 0.4346, 0.3129], ["Bi", "4e", 0, 0.6367, 0.25], ["Br", "4e", 0, -0.0061, 0.25]], "relaxed_in": "r²SCAN+rVV10", "before_relaxation": {"source": "a guess, made by putting other elements into a known structure and scaling its cell", "space_group": "C2/c", "cell": {"a": 12.176, "b": 16.866, "c": 9.138, "beta": 125.5}, "sites": [["Fr", "8f", 0.1298, 0.1793, 0.0654], ["Fr", "8f", 0.1884, 0.4504, 0.2377], ["Bi", "4e", 0, 0.6348, 0.25], ["Br", "4e", 0, 0.0191, 0.25]]}}, "values": {"formation_energy_eV_per_atom": -0.927, "energy_above_hull_meV_per_atom": 46, "band_gap_eV": 0.0, "states_at_fermi_level_per_eV_per_atom": 0.03, "unenhanced_sommerfeld_coefficient_mJ_per_K2_per_mol_of_atoms": 0.07, "density_g_per_cm3": 5.94, "volume_Å3_per_atom": 55.07, "magnetic_order": "none", "formation_energy_with_spin_orbit_eV_per_atom": -0.942, "band_gap_with_spin_orbit_eV": 0.0, "states_at_fermi_level_with_spin_orbit_per_eV_per_atom": null, "dimensions_of_bonding": 3, "is_polar": false, "nearest_neighbours_Å": {"Fr–Br": 3.7, "Fr–Bi": 3.91}, "neighbours": {"Fr1": "2 Br at 3.70 and 3.76 Å and 2 Bi at 3.91 and 3.97 Å [FrBr₂Bi₂, all to one side, with angles of 63 to 144°]", "Fr2": "2 Br at 3.74 and 3.80 Å, 3 Bi (1 at 3.98, 1 at 4.14 and 1 at 4.94 Å) and 8 Fr at 4.10 to 4.75 Å", "Bi": "10 Fr (8 at 3.91 to 4.14 and 2 at 4.94 Å)", "Br": "8 Fr at 3.70 to 3.80 Å [BrFr₈ square antiprism]"}, "lowest_mixture_of_other_formulas": [{"formula": "Fr3Bi", "space_group": "Fm-3m", "share_of_atoms": 0.667, "formation_energy_eV_per_atom": -0.462, "structure_is_by_analogy": true}, {"formula": "FrBr", "space_group": "Pm-3m", "share_of_atoms": 0.333, "formation_energy_eV_per_atom": -1.992, "structure_is_by_analogy": true}], "energy_above_that_mixture_meV_per_atom": 46}, "notes_on_the_results": {"notes": ["DFT reaches this structure both by itself and after a learned potential has taken the relaxation's first steps. No distortion of lower symmetry was looked for, except any that an order of spins or orbitals brings, so the crystal may be unstable against one.", "The states at the Fermi level are averaged over about 0.1 eV. Its bands overlap so little that this average may be what gives it most of them, so they and the Sommerfeld coefficient are only rough.", "The crystal's relaxation moved far from the starting structure.", "The formation energy is relative to bcc Fr (a calculated form, as the solid has never been made), rhombohedral Bi and solid Br₂.", "No moments survive from a start with parallel spins.", "Any gap is under 0.05 eV, as the valence and conduction bands touch or nearly do.", "With spin–orbit coupling it has no gap, as the valence and conduction bands overlap by at least 0.09 eV. Without it there is none, as they touch.", "Its bands, in r²SCAN+rVV10, touch or overlap only slightly, and that functional can close a real gap.", "No value is given for the states at the Fermi level with spin–orbit coupling, since the states vary too steeply with energy there for an average to describe them."]}, "run_times": {"relaxation_and_ground_state": ["The learned potential PET-MAD, first guess at the structure, which DFT may not use (12 atoms): 9 s on 4 vCPUs (AMD EPYC).", "Our DFT code, r²SCAN+rVV10 single point, 2 runs (12 atoms, 16 k-points, spin-polarised): 3.1 to 4.6 min each on 4 vCPUs (Intel Xeon).", "Our DFT code, r²SCAN+rVV10 single point, 2 runs (12 atoms, 60 k-points, light settings): 25 s and 71 s (spin-polarised) on 16 vCPUs (Intel Xeon).", "Our DFT code, r²SCAN+rVV10 relaxation, 6 runs (12 atoms): from 54 s (24 k-points, 2 steps) to 13 min (60 k-points, 19 steps) on 16 vCPUs (Intel Xeon), summing to 25 min.", "Our DFT code, r²SCAN+rVV10 single point with band energies, 2 runs (12 atoms, 80 k-points): 49 s (bands at 16 k-points) and 59 s (bands at 119 k-points) on 16 vCPUs (Intel Xeon).", "Our DFT code, r²SCAN+rVV10 single point with density of states (12 atoms, 36 k-points, 288-point k-mesh for the density of states): 94 s on 16 vCPUs (Intel Xeon).", "Our DFT code, r²SCAN+rVV10+SOC single point with density of states (12 atoms, 36 k-points, 288-point k-mesh for the density of states): 15 min on 16 vCPUs (Intel Xeon).", "Our DFT code, r²SCAN+rVV10+SOC single point with band energies (12 atoms, 36 k-points, bands at 13 k-points): 3.4 min on 16 vCPUs (Intel Xeon).", "Together these used 14 vCPU-hours."]}}